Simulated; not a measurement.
{"material": "Fm-3m HgF₂(100) on R-3m CaCN₂(01-12)", "family": "junctions of semiconductors and insulators", "design": {"substrate": "CaCN2", "film": "HgF2", "fit": 1}, "method": "One abrupt interface between two stoichiometric slabs in vacuum, at 0 K, with the film strained to the substrate. Indices are on the axes of each space group's standard setting. Each crystal was relaxed beforehand in r²SCAN+rVV10 in VASP. The learned potential PET-MAD ranked its faces and endings, and with D3 chose the arrangement, and but for magnetic metals and some other magnets set the film's thinning and inner displacements and each slab's far face, which DFT holds as they are. r²SCAN+rVV10 in our DFT code (PAW, 480 eV, dipole correction) relaxed up to 6 Å on each side of the interface, and the same atoms of each slab alone, for up to three pairs of endings. The values are those of the pair with the highest work of separation less the cost of its two cuts, which is the potential's less what the bare slabs gain in DFT. Band edges are those of the unstrained bulk crystals in HSE06, plus any spin–orbit shift from r²SCAN in VASP, lined up by the atoms' potentials in each slab's middle, and followed to the interface along any field there.", "check_against_measurements": {"summary": "The valence offsets were compared with published measurements on 103 pairs, whatever face was measured, and the conduction offsets on 40, many of them derived from measured gaps. They were 0.91 and 0.93 eV off (root mean square). Half of the valence offsets were within 0.38 eV, but 19 missed by over 1 eV, and the worst by 3.9 eV. Sorted afterwards, those with a face that is said to be made neutral by a partly filled plane, or with a warning of a field, did no better than predicting no change, and those with a gap of over 6 eV were about 1.2 eV off. The work and the dipole are unchecked. About a fifth of the library was added after this comparison: most of its magnets, ordered alloys and semimetals, every crystal of over 24 atoms, and those with Pr, Nd or a noble gas.", "properties": {"valence offset": {"bar": "missed, with a mean error in a change of 0.92 eV, against a bar of 0.35 and 1.76 for predicting no change", "least_change_taken_as_resolved": "0.95 eV"}, "conduction offset": {"bar": "missed, with a mean error in a change of 0.70 eV, against a bar of 0.35 and 1.42 for predicting no change", "least_change_taken_as_resolved": "0.95 eV"}}}, "known_limit": "Our DFT code often warns that a k-mesh, which is shifted off Γ, lacks the crystal's symmetry. For 107 bulk crystals with that warning, the HSE06 gaps were within 0.1 eV of VASP's. Its effect on the slabs is untested.", "warnings": ["Nothing tests how far the two crystals would react in time, or whether this interface could be grown. Other faces, endings or oxygen contents can give very different values."], "caution": "Some of these results are doubtful; see the notes after them.", "substrate": {"formula": "CaCN2", "space_group": "R-3m", "lattice_lengths_A": [3.667, 3.667, 14.834], "face": "(01-12)", "cells_in_the_ending": 1, "outer_planes_before_relaxing": "N, CaC at 0.5 Å, N at 1.0 Å, N at 2.9 Å", "on_the_relaxed_bare_face": "each element's outermost atom lies at a depth of 0.0 Å for N, 0.4 Å for C and 0.4 Å for Ca", "hse06_gap_eV": 4.85, "r2scan_rvv10_gap_without_spin_orbit_coupling_eV": 3.92, "spin_orbit_coupling_included": false, "bare_ionisation_energy_eV": 5.4, "bare_electron_affinity_eV": 0.55}, "film": {"formula": "HgF2", "space_group": "Fm-3m", "lattice_lengths_A": [5.54, 5.54, 5.54], "face": "(100)", "cells_in_the_ending": 1, "outer_planes_before_relaxing": "F, Hg at 1.4 Å, F₂ at 2.8 Å (the cut goes through a plane of F₂, and leaves it partly filled, with F)", "on_the_relaxed_bare_face": "each element's outermost atom lies at a depth of 0.0 Å for F and 1.2 Å for Hg", "note": "The lattice lengths are the unstrained crystal's, and the bare levels the strained film's.", "hse06_gap_eV": 2.48, "r2scan_rvv10_gap_without_spin_orbit_coupling_eV": 1.44, "spin_orbit_coupling_included": true, "bare_ionisation_energy_eV": 9.64, "bare_electron_affinity_eV": 7.15}, "fit": "4 cells of HgF₂(100) on 3 of CaCN₂(01-12), with [001] along [01-1-1], in 59.2 Å² and 180 atoms; the film is strained by −0.7% and −2.9% in the plane and +1.9% along its normal", "values": {"valence_offset_eV": -1.94, "conduction_offset_eV": -4.3, "work_of_separation_J_per_m2": 1.18, "shortest_distance_across_A": 2.13, "interface_dipole_eV": 2.3, "alignment": "staggered (type II), with the lower conduction edge in HgF₂ and the higher valence edge in CaCN₂"}, "standard_errors": {"valence_offset_eV": 0.2, "conduction_offset_eV": 0.2, "interface_dipole_eV": 0.2}, "definitions": {"valence_offset_eV": "The film's valence edge less the substrate's.", "conduction_offset_eV": "The film's conduction edge less the substrate's.", "work_of_separation_J_per_m2": "The energy to part the interface into two relaxed slabs, with the film still strained.", "shortest_distance_across_A": "The shortest distance between an atom of the substrate and one of the film.", "interface_dipole_eV": "How far joining raises the film's levels against the substrate's, from where a common vacuum level puts them.", "standard_errors": "Rough allowances for tied endings, a field in a slab, charge in r²SCAN's bands or a semimetal's gap on the k-mesh. They aren't statistical, and leave out the method's own error."}, "search": ["the learned potential PET-MAD, with D3's dispersion, relaxed 32 placings, and has a work of separation of 1.22 J/m² for this one", "CaCN₂ ends, before relaxing and in one cell of its face, in N, CaC at 0.5 Å, N at 1.0 Å, N at 2.9 Å", "HgF₂ ends, before relaxing and in one cell of its face, in F, Hg at 1.4 Å, F₂ at 2.8 Å (the cut goes through a plane of F₂, and leaves it partly filled, with F)"], "other_endings": [], "bonding": "shortest distance across 2.13 Å (Hg–N, the film's atom first); contacts within 1.17 times their covalent radii and 0.7 Å of both atoms' shortest: Hg–N 3.4 per nm² at 2.13–2.16 Å, F–Ca 6.8 per nm² at 2.19–2.27 Å", "structure": {"cell_A": [[0.0, 5.379, 0.0], [-11.001, 0.0, 0.0], [0.0, 0.0, 56.0]], "symbols": "N Ca C N N Ca C N N Ca C N N Ca C N N Ca C N N Ca C N N Ca C N N Ca C N N Ca C N N Ca C N N Ca C N N Ca C N N Ca C N N Ca C N N Ca C N N Ca C N N Ca C N N Ca C N N Ca C N N Ca C N N Ca C N F Hg F F Hg F F Hg F F Hg F F Hg F F Hg F F Hg F F Hg F F Hg F F Hg F F Hg F F Hg F F Hg F F Hg F F Hg F F Hg F F Hg F F Hg F F Hg F F Hg F F Hg F F Hg F F Hg F F Hg F F Hg F F Hg F F Hg F F Hg F F Hg F F Hg F F Hg F F Hg F", "substrate_atoms": 84, "positions_from_the_learned_potential_A": [[-5.5, 1.68, 7.02], [-7.33, 3.15, 7.46], [-5.5, 0.52, 7.38], [-5.5, 4.72, 7.77], [-7.33, 2.97, 9.86], [-5.5, 4.52, 10.28], [-7.33, 1.83, 10.32], [-3.67, 0.7, 10.78], [-5.5, 4.2, 12.74], [-7.33, 0.38, 13.22], [-5.5, 3.07, 13.22], [-5.5, 1.94, 13.71], [-7.33, 0.07, 15.66], [-5.5, 1.63, 16.14], [-7.33, 4.32, 16.14], [-3.67, 3.19, 16.63], [-5.5, 1.32, 18.58], [-7.33, 2.88, 19.06], [-5.5, 0.19, 19.06], [-5.5, 4.44, 19.55], [-7.35, 2.54, 21.51], [-5.52, 4.13, 22.0], [-7.34, 1.45, 22.07], [-3.68, 0.29, 22.47], [-5.45, 3.67, 24.34], [-7.36, 0.03, 25.21], [-5.38, 2.63, 24.94], [-5.31, 1.51, 25.49], [-1.83, 1.68, 7.02], [-3.66, 3.15, 7.46], [-1.83, 0.52, 7.38], [-1.83, 4.72, 7.77], [-3.67, 2.97, 9.86], [-1.83, 4.52, 10.28], [-3.67, 1.83, 10.32], [-11.0, 0.7, 10.78], [-1.83, 4.2, 12.74], [-3.67, 0.38, 13.22], [-1.83, 3.07, 13.22], [-1.83, 1.94, 13.71], [-3.67, 0.07, 15.66], [-1.83, 1.63, 16.14], [-3.67, 4.32, 16.14], [-0.0, 3.19, 16.63], [-1.83, 1.32, 18.58], [-3.67, 2.88, 19.06], [-1.83, 0.19, 19.06], [-1.83, 4.44, 19.55], [-3.69, 2.54, 21.48], [-1.84, 4.09, 22.0], [-3.68, 1.41, 21.98], [-11.0, 0.3, 22.46], [-1.82, 3.71, 24.38], [-3.62, 5.23, 24.94], [-1.86, 2.57, 24.86], [-1.89, 1.44, 25.3], [-9.17, 1.68, 7.02], [-11.0, 3.15, 7.46], [-9.16, 0.52, 7.38], [-9.16, 4.72, 7.77], [-0.0, 2.97, 9.86], [-9.17, 4.52, 10.28], [-11.0, 1.83, 10.32], [-7.33, 0.7, 10.78], [-9.17, 4.2, 12.74], [0.0, 0.38, 13.22], [-9.17, 3.07, 13.22], [-9.17, 1.94, 13.71], [-11.0, 0.07, 15.66], [-9.17, 1.63, 16.14], [0.0, 4.32, 16.14], [-7.33, 3.19, 16.63], [-9.17, 1.32, 18.58], [0.0, 2.88, 19.06], [-9.17, 0.19, 19.06], [-9.17, 4.44, 19.55], [-10.98, 2.55, 21.49], [-9.16, 4.13, 22.02], [-10.99, 1.42, 21.97], [-7.35, 0.35, 22.63], [-9.21, 3.77, 24.42], [-0.1, 5.3, 24.92], [-9.34, 2.73, 25.02], [-9.46, 1.62, 25.57], [-8.7, 0.51, 48.98], [-7.4, 1.77, 47.89], [-6.2, 0.25, 46.51], [-8.98, 0.22, 46.34], [-7.58, 4.29, 45.02], [-8.96, 0.26, 43.61], [-6.21, 0.26, 43.61], [-7.58, 1.6, 42.2], [-6.21, 0.26, 40.79], [-8.96, 0.26, 40.79], [-7.58, 4.29, 39.38], [-8.96, 0.26, 37.97], [-6.21, 0.26, 37.97], [-7.58, 1.6, 36.56], [-6.21, 0.26, 35.15], [-8.96, 0.26, 35.15], [-7.58, 4.29, 33.74], [-8.92, 0.25, 32.31], [-6.17, 0.26, 32.37], [-7.56, 1.59, 30.94], [-6.04, 0.32, 29.66], [-9.11, 0.36, 29.5], [-7.53, 4.38, 28.51], [-7.2, 3.64, 26.49], [-3.2, 0.51, 48.98], [-1.9, 1.77, 47.89], [-0.7, 0.25, 46.51], [-3.48, 0.22, 46.34], [-2.08, 4.29, 45.02], [-3.46, 0.26, 43.61], [-0.7, 0.26, 43.61], [-2.08, 1.6, 42.2], [-0.7, 0.26, 40.79], [-3.46, 0.26, 40.79], [-2.08, 4.29, 39.38], [-3.46, 0.26, 37.97], [-0.7, 0.26, 37.97], [-2.08, 1.6, 36.56], [-0.7, 0.26, 35.15], [-3.46, 0.26, 35.15], [-2.08, 4.29, 33.74], [-3.41, 0.29, 32.21], [-0.7, 0.28, 32.39], [-2.09, 1.63, 30.81], [-0.84, 0.05, 29.71], [-3.39, 0.82, 28.87], [-1.94, 4.37, 28.07], [-10.95, 4.64, 27.02], [-0.45, 3.2, 48.98], [-10.15, 4.45, 47.89], [-8.95, 2.93, 46.51], [-0.73, 2.91, 46.34], [-10.33, 1.6, 45.02], [-0.7, 2.95, 43.61], [-8.96, 2.95, 43.61], [-10.33, 4.29, 42.2], [-8.96, 2.95, 40.79], [-0.7, 2.95, 40.79], [-10.33, 1.6, 39.38], [-0.7, 2.95, 37.97], [-8.96, 2.95, 37.97], [-10.33, 4.29, 36.56], [-8.96, 2.95, 35.15], [-0.7, 2.95, 35.15], [-10.33, 1.6, 33.74], [-0.73, 2.94, 32.19], [-8.98, 2.95, 32.32], [-10.34, 4.29, 30.94], [-8.9, 2.96, 29.57], [-0.51, 2.63, 28.98], [-9.99, 1.8, 27.67], [-7.43, 0.92, 27.3], [-5.95, 3.2, 48.98], [-4.65, 4.45, 47.89], [-3.45, 2.93, 46.51], [-6.23, 2.91, 46.34], [-4.83, 1.6, 45.02], [-6.21, 2.95, 43.61], [-3.46, 2.95, 43.61], [-4.83, 4.29, 42.2], [-3.46, 2.95, 40.79], [-6.21, 2.95, 40.79], [-4.83, 1.6, 39.38], [-6.21, 2.95, 37.97], [-3.46, 2.95, 37.97], [-4.83, 4.29, 36.56], [-3.46, 2.95, 35.15], [-6.21, 2.95, 35.15], [-4.83, 1.6, 33.74], [-6.24, 2.95, 32.26], [-3.46, 2.94, 32.4], [-4.78, 4.3, 30.97], [-3.12, 3.37, 29.76], [-5.95, 2.91, 29.38], [-5.04, 1.68, 27.67], [-3.76, 4.11, 26.86]], "relaxed_positions_A": [[-5.5, 1.68, 7.02], [-7.33, 3.15, 7.46], [-5.5, 0.52, 7.38], [-5.5, 4.72, 7.77], [-7.33, 2.97, 9.86], [-5.5, 4.52, 10.28], [-7.33, 1.83, 10.32], [-3.67, 0.7, 10.78], [-5.5, 4.2, 12.74], [-7.33, 0.38, 13.22], [-5.5, 3.07, 13.22], [-5.5, 1.94, 13.71], [-7.33, 0.07, 15.66], [-5.5, 1.63, 16.14], [-7.33, 4.32, 16.14], [-3.67, 3.19, 16.63], [-5.5, 1.32, 18.58], [-7.33, 2.88, 19.06], [-5.5, 0.19, 19.06], [-5.5, 4.44, 19.55], [-7.34, 2.57, 21.51], [-5.52, 4.16, 21.97], [-7.35, 1.47, 22.06], [-3.67, 0.3, 22.46], [-5.45, 3.71, 24.31], [-7.34, 0.03, 25.12], [-5.37, 2.67, 24.91], [-5.28, 1.56, 25.48], [-1.83, 1.68, 7.02], [-3.66, 3.15, 7.46], [-1.83, 0.52, 7.38], [-1.83, 4.72, 7.77], [-3.67, 2.97, 9.86], [-1.83, 4.52, 10.28], [-3.67, 1.83, 10.32], [-11.0, 0.7, 10.78], [-1.83, 4.2, 12.74], [-3.67, 0.38, 13.22], [-1.83, 3.07, 13.22], [-1.83, 1.94, 13.71], [-3.67, 0.07, 15.66], [-1.83, 1.63, 16.14], [-3.67, 4.32, 16.14], [0.0, 3.19, 16.63], [-1.83, 1.32, 18.58], [-3.67, 2.88, 19.06], [-1.83, 0.19, 19.06], [-1.83, 4.44, 19.55], [-3.69, 2.56, 21.48], [-1.84, 4.09, 21.98], [-3.67, 1.43, 21.97], [-11.01, 0.31, 22.45], [-1.82, 3.71, 24.4], [-3.62, 5.26, 24.88], [-1.85, 2.57, 24.89], [-1.88, 1.45, 25.37], [-9.17, 1.68, 7.02], [-11.0, 3.15, 7.46], [-9.16, 0.52, 7.38], [-9.16, 4.72, 7.77], [-0.0, 2.97, 9.86], [-9.17, 4.52, 10.28], [-11.0, 1.83, 10.32], [-7.33, 0.7, 10.78], [-9.17, 4.2, 12.74], [0.0, 0.38, 13.22], [-9.17, 3.07, 13.22], [-9.17, 1.94, 13.71], [-11.0, 0.07, 15.66], [-9.17, 1.63, 16.14], [0.0, 4.32, 16.14], [-7.33, 3.19, 16.63], [-9.17, 1.32, 18.58], [0.0, 2.88, 19.06], [-9.17, 0.19, 19.06], [-9.17, 4.44, 19.55], [-10.98, 2.57, 21.49], [-9.16, 4.16, 21.97], [-11.0, 1.44, 21.97], [-7.34, 0.37, 22.61], [-9.22, 3.79, 24.37], [-0.1, 5.32, 24.88], [-9.35, 2.74, 24.96], [-9.47, 1.64, 25.53], [-8.66, 0.54, 48.83], [-7.36, 1.79, 47.73], [-6.16, 0.27, 46.36], [-8.94, 0.25, 46.19], [-7.54, 4.32, 44.87], [-8.91, 0.29, 43.46], [-6.16, 0.29, 43.46], [-7.54, 1.63, 42.05], [-6.16, 0.29, 40.64], [-8.91, 0.29, 40.64], [-7.54, 4.32, 39.23], [-8.91, 0.29, 37.81], [-6.16, 0.29, 37.81], [-7.54, 1.63, 36.4], [-6.16, 0.29, 34.99], [-8.91, 0.29, 34.99], [-7.54, 4.32, 33.58], [-8.89, 0.27, 32.19], [-6.13, 0.27, 32.23], [-7.54, 1.62, 30.82], [-6.08, 0.35, 29.56], [-9.15, 0.4, 29.43], [-7.56, 4.42, 28.41], [-7.25, 3.64, 26.42], [-3.16, 0.54, 48.83], [-1.86, 1.79, 47.73], [-0.66, 0.27, 46.36], [-3.44, 0.25, 46.19], [-2.04, 4.32, 44.87], [-3.41, 0.29, 43.46], [-0.66, 0.29, 43.46], [-2.04, 1.63, 42.05], [-0.66, 0.29, 40.64], [-3.41, 0.29, 40.64], [-2.04, 4.32, 39.23], [-3.41, 0.29, 37.81], [-0.66, 0.29, 37.81], [-2.04, 1.63, 36.4], [-0.66, 0.29, 34.99], [-3.41, 0.29, 34.99], [-2.04, 4.32, 33.58], [-3.37, 0.29, 32.09], [-0.66, 0.33, 32.25], [-2.05, 1.64, 30.67], [-0.84, 0.04, 29.58], [-3.48, 0.72, 28.95], [-1.94, 4.4, 27.92], [-10.92, 4.62, 26.97], [-0.41, 3.23, 48.83], [-10.11, 4.48, 47.73], [-8.91, 2.96, 46.36], [-0.69, 2.94, 46.19], [-10.29, 1.63, 44.87], [-0.66, 2.98, 43.46], [-8.91, 2.98, 43.46], [-10.29, 4.32, 42.05], [-8.91, 2.98, 40.64], [-0.66, 2.98, 40.64], [-10.29, 1.63, 39.23], [-0.66, 2.98, 37.81], [-8.91, 2.98, 37.81], [-10.29, 4.32, 36.4], [-8.91, 2.98, 34.99], [-0.66, 2.98, 34.99], [-10.29, 1.63, 33.58], [-0.7, 2.98, 32.08], [-8.95, 2.97, 32.19], [-10.33, 4.3, 30.81], [-8.88, 2.97, 29.47], [-0.48, 2.64, 28.98], [-10.03, 1.87, 27.58], [-7.43, 0.92, 27.21], [-5.91, 3.23, 48.83], [-4.61, 4.48, 47.73], [-3.41, 2.96, 46.36], [-6.19, 2.94, 46.19], [-4.79, 1.63, 44.87], [-6.16, 2.98, 43.46], [-3.41, 2.98, 43.46], [-4.79, 4.32, 42.05], [-3.41, 2.98, 40.64], [-6.16, 2.98, 40.64], [-4.79, 1.63, 39.23], [-6.16, 2.98, 37.81], [-3.41, 2.98, 37.81], [-4.79, 4.32, 36.4], [-3.41, 2.98, 34.99], [-6.16, 2.98, 34.99], [-4.79, 1.63, 33.58], [-6.2, 2.99, 32.14], [-3.43, 2.95, 32.24], [-4.72, 4.35, 30.78], [-3.14, 3.32, 29.54], [-5.97, 2.95, 29.3], [-5.0, 1.7, 27.62], [-3.81, 4.21, 26.84]], "largest_force_eV_per_A": 0.213}, "notes_on_the_results": {"warnings": ["HgF₂'s bare levels, and so the dipole, are those of its partly filled plane, and may be far from a real surface's. So may the line-up, where the crystals hardly bond.", "In r²SCAN's narrower gaps the two crystals' bands overlap, so charge that passes between them may make the offsets too small.", "The joined cell has rearranged, moving an atom of F in HgF₂ by 2.6 Å, and another search could end elsewhere.", "The crystals have begun to react or mix, and the values include that. These atoms have lost at least half of their shortest bonds to their own crystal, and are bonded to the other: 1 F of HgF₂ (from Hg to Ca).", "Alone, the slab of HgF₂ has rearranged, moving an atom of F by 2.7 Å. Its bare levels are that slab's, and the work is measured against it."]}, "run_times": ["structure search with the learned potential PET-MAD and D3 (180 atoms): 728 s on 16 vCPUs (Intel Xeon).", "r²SCAN+rVV10 potentials and edges of a bulk crystal in our DFT code, 2 runs (3 to 4 atoms): 5 s each on 16 vCPUs (AMD EPYC).", "HSE06 band edges of a bulk crystal in our DFT code, 2 runs (3 to 4 atoms): 7 to 8 s each on 16 vCPUs (AMD EPYC, Intel Xeon).", "r²SCAN+rVV10 relaxation of a slab in our DFT code, 3 runs (84 to 180 atoms): 85 to 1,380 s each on 16 vCPUs (Intel Xeon).", "r²SCAN+rVV10 single point of a slab in our DFT code, 3 runs (84 to 180 atoms): 42 to 197 s each on 16 vCPUs (Intel Xeon)."]}